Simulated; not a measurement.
{"series": "Ordered monolayers: R–COOH → RCOO* + ½ H₂; bare ZrN(100); 4.77 molecules per nm²", "what_changes": "the tail", "about": "These values are gathered from the members' own records, and the series may have further members that aren't given here. A pair of members is compared in the methods that have both. The methods disagree on it if two put it in opposite orders, each by more than any stated margin, and it's otherwise too close to tell if one is within that margin. Signs are counted likewise. A percentage is null where the mean size is within the margin. Agreement between methods doesn't show that they're right.", "quantities": [{"quantity": "the energy of the equation, per molecule, in eV", "methods_and_checks": ["Plane-wave PAW DFT in VASP 6.6.1, at 0 K with no vibrations. rev-vdW-DF2 relaxed the structures, and r²SCAN+rVV10, optB88-vdW and BEEF-vdW are single points on those. This slab is thin: with four more planes, one layer's change of work function went from 0.13 to 0.28 eV, and the energy moved by at most 0.05 eV (4%). These calculations missed our marks against measured monolayers, as their changes of work function are off by 69 to 87%, mostly too negative, and their energies are unchecked. A second, harder search of 55 random layers found a packing over 0.1 eV lower for 3 of them, by up to 0.3 eV (16%). It moved their changes of work function, which depend strongly on the packing, by about 0.14 eV (12%) on average, and by up to 1.6 eV."], "members": [{"member": "R = butyl", "rev-vdW-DF2": -3.18, "r²SCAN+rVV10": -3.45, "optB88-vdW": -3.52, "BEEF-vdW": -2.98}, {"member": "R = phenyl", "rev-vdW-DF2": -3.32, "r²SCAN+rVV10": -3.61, "optB88-vdW": -3.67, "BEEF-vdW": -3.08}, {"member": "R = octyl", "rev-vdW-DF2": -3.5, "r²SCAN+rVV10": -3.77, "optB88-vdW": -3.98, "BEEF-vdW": -3.26}, {"member": "R = dodecyl", "rev-vdW-DF2": -3.83, "r²SCAN+rVV10": -4.08, "optB88-vdW": -4.43, "BEEF-vdW": -3.54}, {"member": "R = octadecyl", "rev-vdW-DF2": -4.32, "r²SCAN+rVV10": -4.56, "optB88-vdW": -5.13, "BEEF-vdW": -3.96}], "agreement": {"margin": 0.1, "all methods": {"on_each_member's_sign": {"agree": 5, "disagree": 0}, "on_each_pair's_order": {"agree": 9, "disagree": 0, "too_close_to_tell": 1}}, "r²SCAN+rVV10 against rev-vdW-DF2": {"on_each_member's_sign": {"agree": 5, "disagree": 0}, "on_each_pair's_order": {"agree": 10, "disagree": 0}, "mean_difference": -0.264, "mean_absolute_difference_as_percent_of_the_mean_size": 7.3, "mean_absolute_difference_in_changes_between_members_as_percent_of_their_mean_size": 4.3}, "optB88-vdW against rev-vdW-DF2": {"on_each_member's_sign": {"agree": 5, "disagree": 0}, "on_each_pair's_order": {"agree": 10, "disagree": 0}, "mean_difference": -0.516, "mean_absolute_difference_as_percent_of_the_mean_size": 14.2, "mean_absolute_difference_in_changes_between_members_as_percent_of_their_mean_size": 42.7}, "BEEF-vdW against rev-vdW-DF2": {"on_each_member's_sign": {"agree": 5, "disagree": 0}, "on_each_pair's_order": {"agree": 9, "disagree": 0, "too_close_to_tell": 1}, "mean_difference": 0.266, "mean_absolute_difference_as_percent_of_the_mean_size": 7.3, "mean_absolute_difference_in_changes_between_members_as_percent_of_their_mean_size": 13.3}}}, {"quantity": "the change of work function, in eV", "methods_and_checks": ["Plane-wave PAW DFT in VASP 6.6.1, at 0 K with no vibrations. rev-vdW-DF2 relaxed the structures, and r²SCAN+rVV10, optB88-vdW and BEEF-vdW are single points on those. This slab is thin: with four more planes, one layer's change of work function went from 0.13 to 0.28 eV, and the energy moved by at most 0.05 eV (4%). These calculations missed our marks against measured monolayers, as their changes of work function are off by 69 to 87%, mostly too negative, and their energies are unchecked. A second, harder search of 55 random layers found a packing over 0.1 eV lower for 3 of them, by up to 0.3 eV (16%). It moved their changes of work function, which depend strongly on the packing, by about 0.14 eV (12%) on average, and by up to 1.6 eV."], "members": [{"member": "R = butyl", "rev-vdW-DF2": 0.13, "r²SCAN+rVV10": 0.25, "optB88-vdW": 0.19, "BEEF-vdW": 0.24}, {"member": "R = phenyl", "rev-vdW-DF2": -0.25, "r²SCAN+rVV10": -0.13, "optB88-vdW": -0.2, "BEEF-vdW": -0.15}, {"member": "R = octyl", "rev-vdW-DF2": 0.14, "r²SCAN+rVV10": 0.25, "optB88-vdW": 0.2, "BEEF-vdW": 0.26}, {"member": "R = dodecyl", "rev-vdW-DF2": 0.14, "r²SCAN+rVV10": 0.26, "optB88-vdW": 0.19, "BEEF-vdW": 0.24}, {"member": "R = octadecyl", "rev-vdW-DF2": 0.17, "r²SCAN+rVV10": 0.27, "optB88-vdW": 0.23, "BEEF-vdW": 0.27}], "agreement": {"margin": 0.3, "all methods": {"on_each_member's_sign": {"agree": 0, "disagree": 0, "too_close_to_tell": 5}, "on_each_pair's_order": {"agree": 4, "disagree": 0, "too_close_to_tell": 6}}, "r²SCAN+rVV10 against rev-vdW-DF2": {"on_each_member's_sign": {"agree": 0, "disagree": 0, "too_close_to_tell": 5}, "on_each_pair's_order": {"agree": 4, "disagree": 0, "too_close_to_tell": 6}, "mean_difference": 0.114, "mean_absolute_difference_as_percent_of_the_mean_size": null, "mean_absolute_difference_in_changes_between_members_as_percent_of_their_mean_size": null}, "optB88-vdW against rev-vdW-DF2": {"on_each_member's_sign": {"agree": 0, "disagree": 0, "too_close_to_tell": 5}, "on_each_pair's_order": {"agree": 4, "disagree": 0, "too_close_to_tell": 6}, "mean_difference": 0.056, "mean_absolute_difference_as_percent_of_the_mean_size": null, "mean_absolute_difference_in_changes_between_members_as_percent_of_their_mean_size": null}, "BEEF-vdW against rev-vdW-DF2": {"on_each_member's_sign": {"agree": 0, "disagree": 0, "too_close_to_tell": 5}, "on_each_pair's_order": {"agree": 4, "disagree": 0, "too_close_to_tell": 6}, "mean_difference": 0.106, "mean_absolute_difference_as_percent_of_the_mean_size": null, "mean_absolute_difference_in_changes_between_members_as_percent_of_their_mean_size": null}}}]}